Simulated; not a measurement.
{"material": "I4/m Nb₅Se₄(110) on P4/nbm BaAl₂Te₄(100)", "family": "metals on semiconductors and insulators", "design": {"substrate": "BaAl2Te4", "film": "Nb5Se4", "fit": 1}, "method": "One abrupt interface between two stoichiometric slabs in vacuum, at 0 K, with the film strained to the substrate. Indices are on the axes of each space group's standard setting. Each crystal was relaxed beforehand in r²SCAN+rVV10 in VASP. The learned potential PET-MAD ranked its faces and endings, and with D3 chose the arrangement, and but for magnetic metals and some other magnets set the film's thinning and inner displacements and each slab's far face, which DFT holds as they are. r²SCAN+rVV10 in our DFT code (PAW, 480 eV, dipole correction) relaxed up to 6 Å on each side of the interface, and the same atoms of each slab alone, for up to three pairs of endings. The values are those of the pair with the highest work of separation less the cost of its two cuts, which is the potential's less what the bare slabs gain in DFT. Band edges are those of the unstrained bulk crystals in HSE06, plus any spin–orbit shift from r²SCAN in VASP, lined up by the atoms' potentials in each slab's middle, and followed to the interface along any field there.", "check_against_measurements": {"summary": "The barriers were compared with published measurements on 249 pairs, whatever face was measured and with a pair's two barriers related by its measured gap, and were 0.45 eV off for electrons and 0.53 for holes (root mean square), with the largest misses on wide gaps. Their differences between two substrates under one metal beat predicting none, though for electrons only narrowly without the gaps of over 5 eV, but those between two metals on one substrate didn't: they were 0.44 eV off against 0.38, though 70% of those measured at 0.2 eV or more had the right sign. The works were compared with those of 62 pairs, mostly from liquid drops on ceramics or glass and then raised by 28% (the median by which the solid metals' calculated surface energies exceed their liquids' measured surface tensions), and were 0.76 J/m² too high on average, most of all on nitrides, SiC and diamond, and their differences were worse than predicting none (1.04 against 0.54 J/m²). The dipole is unchecked. Where two metals' barriers were calculated to differ by 0.65 eV or more, the measured difference was typically a third of that, so a ranking of metals is the calculation's, and may not hold in real contacts. The 25 electron barriers that were calculated at 0.6 eV or less, with 1.5 eV or more for holes, were 0.5 eV too low on average. About a fifth of the library was added after this comparison: most of its magnets, ordered alloys and semimetals, every crystal of over 24 atoms, and those with Pr, Nd or a noble gas. Eleven electron barriers with those metals, seven of them Cr's, were then 0.77 eV off, or 0.43 without Cr on BN, which was 2.2 eV too low. Three more were stopped unfinished.", "properties": {"electron barrier": {"bar": "missed, with an error in a change of substrate of 0.63 eV, against a bar of 0.40 and 1.31 for predicting no change", "least_change_taken_as_resolved": "0.65 eV"}, "hole barrier": {"bar": "missed, with an error in a change of substrate of 0.80 eV, against a bar of 0.40 and 1.71 for predicting no change", "least_change_taken_as_resolved": "0.8 eV"}}, "failed": {"a barrier's change between two metals on one substrate": "an error of 0.44 eV, against a bar of 0.40 and 0.38 for predicting no change", "work of separation": "an error in a change of 1.04 J/m², against a bar of 0.45 and 0.54 for predicting no change"}}, "known_limit": "Against measurements of liquid metals on crystals with a gap, this method's works of separation did worse than predicting no change. They are those of ideal, clean faces, and can be many times the measured ones, above all on diamond, SiC and nitrides.", "warnings": ["Nothing tests how far the two crystals would react in time, or whether this interface could be grown. Other faces, endings or oxygen contents can give very different values."], "substrate": {"formula": "BaAl2Te4", "space_group": "P4/nbm", "lattice_lengths_A": [8.543, 8.543, 6.718], "face": "(100)", "cells_in_the_ending": 1, "outer_planes_before_relaxing": "Te₂, BaAl₂ at 1.4 Å, Te₂ at 2.9 Å", "on_the_relaxed_bare_face": "each element's outermost atom lies at a depth of 0.0 Å for Te, 1.4 Å for Al and 1.6 Å for Ba", "hse06_gap_eV": 2.01, "r2scan_rvv10_gap_without_spin_orbit_coupling_eV": 1.94, "spin_orbit_coupling_included": true, "bare_ionisation_energy_eV": 5.72, "bare_electron_affinity_eV": 3.7}, "film": {"formula": "Nb5Se4", "space_group": "I4/m", "lattice_lengths_A": [9.904, 9.904, 3.444], "face": "(110)", "cells_in_the_ending": 1, "outer_planes_before_relaxing": "NbSe, Se at 0.8 Å, Nb at 1.9 Å, Nb at 2.4 Å", "on_the_relaxed_bare_face": "each element's outermost atom lies at a depth of 0.0 Å for Se and 0.8 Å for Nb", "note": "The lattice lengths are the unstrained crystal's, and the bare levels the strained film's.", "bare_work_function_eV": 3.93}, "fit": "5 cells of Nb₅Se₄(110) on 2 of BaAl₂Te₄(100), with [1-15] along [01-1], in 114.8 Å² and 160 atoms; the film is strained by −0.8% and −4.1% in the plane and +1.9% along its normal", "values": {"electron_barrier_eV": 0.31, "hole_barrier_eV": 1.7, "work_of_separation_J_per_m2": 0.43, "shortest_distance_across_A": 2.97, "interface_dipole_eV": -0.09}, "standard_errors": {}, "definitions": {"electron_barrier_eV": "The substrate's conduction edge less the Fermi level.", "hole_barrier_eV": "The Fermi level less the substrate's valence edge.", "work_of_separation_J_per_m2": "The energy to part the interface into two relaxed slabs, with the film still strained.", "shortest_distance_across_A": "The shortest distance between an atom of the substrate and one of the film.", "interface_dipole_eV": "How far joining raises the film's levels against the substrate's, from where a common vacuum level puts them."}, "search": ["the learned potential PET-MAD, with D3's dispersion, relaxed 32 placings, and has a work of separation of 0.44 J/m² for this one", "BaAl₂Te₄ ends, before relaxing and in one cell of its face, in Te₂, BaAl₂ at 1.4 Å, Te₂ at 2.9 Å", "Nb₅Se₄ ends, before relaxing and in one cell of its face, in NbSe, Se at 0.8 Å, Nb at 1.9 Å, Nb at 2.4 Å"], "other_endings": [], "bonding": "shortest distance across 2.97 Å (Nb–Te, the film's atom first); contacts within 1.17 times their covalent radii and 0.7 Å of both atoms' shortest: Nb–Te 2.6 per nm² at 2.97–3.30 Å, Se–Ba 1.7 per nm² at 3.42–3.73 Å", "structure": {"cell_A": [[6.718, 8.543, 0.0], [-6.718, 8.543, 0.0], [0.0, 0.0, 48.0]], "symbols": "Te Te Ba Al Al Te Te Te Te Ba Al Al Te Te Te Te Ba Al Al Te Te Te Te Ba Al Al Te Te Te Te Ba Al Al Te Te Te Te Ba Al Al Te Te Te Te Ba Al Al Te Te Te Te Ba Al Al Te Te Te Te Ba Al Al Te Te Te Te Ba Al Al Te Te Se Nb Se Nb Nb Nb Se Nb Se Se Nb Se Nb Nb Nb Se Nb Se Se Nb Se Nb Nb Nb Se Nb Se Se Nb Se Nb Nb Nb Se Nb Se Se Nb Se Nb Nb Nb Se Nb Se Se Nb Se Nb Nb Nb Se Nb Se Se Nb Se Nb Nb Nb Se Nb Se Se Nb Se Nb Nb Nb Se Nb Se Se Nb Se Nb Nb Nb Se Nb Se Se Nb Se Nb Nb Nb Se Nb Se", "substrate_atoms": 70, "positions_from_the_learned_potential_A": [[-1.68, 14.3, 6.67], [1.68, 2.79, 6.68], [6.72, 8.54, 8.28], [-0.0, 4.27, 8.04], [3.36, 4.28, 8.06], [1.68, 5.7, 9.52], [-1.68, 11.39, 9.52], [5.03, 7.1, 10.98], [-5.02, 9.99, 10.99], [0.0, 4.27, 12.41], [0.0, 0.0, 12.41], [-3.36, 8.54, 12.41], [1.69, 7.11, 13.85], [-1.69, 9.98, 13.85], [-1.69, 14.25, 15.24], [1.69, 2.84, 15.24], [0.0, 0.0, 16.68], [0.0, 4.27, 16.68], [3.36, 4.27, 16.68], [1.69, 5.71, 18.12], [-1.69, 11.38, 18.12], [5.03, 7.11, 19.52], [-5.03, 9.98, 19.52], [0.0, 4.27, 20.95], [0.0, 0.0, 20.95], [-3.36, 8.54, 20.95], [1.68, 7.13, 22.42], [-1.69, 9.96, 22.43], [-1.6, 14.25, 23.85], [1.65, 2.77, 23.76], [-6.64, 8.55, 25.2], [0.02, 4.27, 25.23], [3.3, 4.3, 25.07], [1.74, 5.79, 26.46], [-1.84, 11.51, 26.74], [-1.68, 5.76, 6.67], [1.68, 11.33, 6.68], [-0.0, 8.54, 8.28], [-0.0, 12.82, 8.04], [-3.36, 4.28, 8.06], [1.68, 14.25, 9.52], [-1.68, 2.84, 9.52], [-1.69, 7.1, 10.98], [1.69, 9.99, 10.99], [0.0, 12.81, 12.41], [0.0, 8.54, 12.41], [3.36, 8.54, 12.41], [-5.03, 7.11, 13.85], [5.03, 9.98, 13.85], [-1.69, 5.71, 15.24], [1.69, 11.38, 15.24], [0.0, 8.54, 16.68], [0.0, 12.81, 16.68], [3.36, 12.81, 16.68], [1.69, 14.25, 18.12], [-1.69, 2.84, 18.12], [-1.69, 7.11, 19.52], [1.69, 9.98, 19.52], [0.0, 12.81, 20.95], [0.0, 8.54, 20.95], [3.36, 8.54, 20.95], [-5.03, 7.11, 22.4], [5.03, 9.96, 22.42], [-1.64, 5.71, 23.76], [1.61, 11.31, 23.86], [-0.0, 8.53, 25.27], [0.07, 12.85, 25.35], [-3.37, 4.29, 25.08], [1.87, 14.37, 26.53], [-1.79, 2.74, 26.52], [-3.11, 9.78, 41.33], [5.55, 9.78, 40.82], [-5.97, 8.07, 40.42], [-3.65, 8.07, 39.28], [5.25, 8.08, 38.71], [0.71, 1.24, 38.3], [-3.71, 9.78, 37.16], [-1.87, 8.08, 36.44], [0.16, 16.61, 36.32], [-3.03, 8.09, 34.09], [5.72, 8.08, 33.97], [0.83, 1.25, 33.28], [-3.59, 9.79, 32.14], [-1.39, 14.9, 31.64], [-5.98, 8.19, 31.09], [-3.62, 8.13, 30.03], [-1.65, 9.82, 29.49], [0.38, 1.19, 28.86], [3.6, 4.65, 41.33], [-1.17, 4.65, 40.82], [0.74, 2.94, 40.42], [-3.65, 11.49, 39.28], [-1.46, 2.95, 38.71], [0.71, 4.66, 38.3], [3.01, 4.66, 37.16], [-1.87, 11.49, 36.44], [0.16, 2.95, 36.32], [-3.03, 11.51, 34.09], [-1.0, 2.96, 33.97], [0.82, 4.67, 33.14], [3.18, 4.69, 32.08], [5.25, 9.79, 31.79], [0.71, 2.8, 31.08], [-3.66, 11.45, 30.06], [-1.73, 12.99, 29.48], [0.13, 4.67, 29.28], [3.6, 8.07, 41.33], [-1.17, 8.07, 40.82], [0.74, 6.36, 40.42], [3.06, 6.36, 39.28], [-1.46, 6.37, 38.71], [0.71, 8.07, 38.3], [3.01, 8.07, 37.16], [4.85, 6.37, 36.44], [0.16, 6.36, 36.32], [3.69, 6.38, 34.09], [-1.0, 6.37, 33.97], [0.84, 8.08, 33.27], [3.14, 8.03, 32.11], [-1.39, 4.69, 31.63], [0.77, 6.53, 31.07], [3.16, 6.39, 29.92], [5.04, 8.27, 29.59], [0.31, 8.15, 28.82], [3.6, 11.49, 41.33], [-1.17, 11.49, 40.82], [0.74, 9.78, 40.42], [3.06, 9.78, 39.28], [-1.46, 9.78, 38.71], [0.71, 11.49, 38.3], [3.01, 11.49, 37.16], [4.85, 9.78, 36.44], [0.16, 9.78, 36.32], [3.69, 9.8, 34.09], [-1.0, 9.79, 33.97], [0.83, 11.49, 33.23], [3.15, 11.57, 32.09], [-1.45, 8.1, 31.77], [0.73, 9.69, 31.08], [3.07, 9.8, 30.07], [-1.67, 2.78, 29.49], [0.4, 11.51, 29.2], [-3.11, 6.36, 41.33], [-1.17, 14.91, 40.82], [0.74, 13.2, 40.42], [-3.65, 4.65, 39.28], [-1.46, 13.2, 38.71], [0.71, 14.91, 38.3], [-3.71, 6.37, 37.16], [-1.87, 4.66, 36.44], [0.16, 13.2, 36.32], [-3.03, 4.67, 34.09], [-1.0, 13.21, 33.97], [0.83, 14.93, 33.24], [-3.58, 6.35, 32.1], [-1.4, 11.49, 31.68], [0.82, 13.2, 31.17], [-3.54, 4.69, 29.93], [-1.67, 6.58, 29.56], [0.07, 14.88, 29.26]], "relaxed_positions_A": [[-1.68, 14.3, 6.67], [1.68, 2.79, 6.68], [6.72, 8.54, 8.28], [-0.0, 4.27, 8.04], [3.36, 4.28, 8.06], [1.68, 5.7, 9.52], [-1.68, 11.39, 9.52], [5.03, 7.1, 10.98], [-5.02, 9.99, 10.99], [0.0, 4.27, 12.41], [0.0, 0.0, 12.41], [-3.36, 8.54, 12.41], [1.69, 7.11, 13.85], [-1.69, 9.98, 13.85], [-1.69, 14.25, 15.24], [1.69, 2.84, 15.24], [0.0, 0.0, 16.68], [0.0, 4.27, 16.68], [3.36, 4.27, 16.68], [1.69, 5.71, 18.12], [-1.69, 11.38, 18.12], [5.03, 7.11, 19.52], [-5.03, 9.98, 19.52], [0.0, 4.27, 20.95], [0.0, 0.0, 20.95], [-3.36, 8.54, 20.95], [1.68, 7.14, 22.41], [-1.69, 9.96, 22.41], [-1.61, 14.29, 23.82], [1.64, 2.77, 23.73], [-6.63, 8.57, 25.29], [0.01, 4.27, 25.21], [3.3, 4.31, 25.05], [1.73, 5.76, 26.48], [-1.85, 11.51, 26.68], [-1.68, 5.76, 6.67], [1.68, 11.33, 6.68], [-0.0, 8.54, 8.28], [-0.0, 12.82, 8.04], [-3.36, 4.28, 8.06], [1.68, 14.25, 9.52], [-1.68, 2.84, 9.52], [-1.69, 7.1, 10.98], [1.69, 9.99, 10.99], [0.0, 12.81, 12.41], [0.0, 8.54, 12.41], [3.36, 8.54, 12.41], [-5.03, 7.11, 13.85], [5.03, 9.98, 13.85], [-1.69, 5.71, 15.24], [1.69, 11.38, 15.24], [0.0, 8.54, 16.68], [0.0, 12.81, 16.68], [3.36, 12.81, 16.68], [1.69, 14.25, 18.12], [-1.69, 2.84, 18.12], [-1.69, 7.11, 19.52], [1.69, 9.98, 19.52], [0.0, 12.81, 20.95], [0.0, 8.54, 20.95], [3.36, 8.54, 20.95], [-5.03, 7.11, 22.39], [5.03, 9.96, 22.4], [-1.64, 5.73, 23.75], [1.59, 11.32, 23.83], [-0.01, 8.55, 25.37], [0.04, 12.86, 25.33], [-3.39, 4.29, 25.07], [1.84, 14.35, 26.53], [-1.8, 2.77, 26.52], [-3.11, 9.77, 41.36], [5.55, 9.77, 40.85], [-5.97, 8.06, 40.45], [-3.65, 8.06, 39.32], [5.26, 8.07, 38.74], [0.71, 1.23, 38.33], [-3.7, 9.77, 37.2], [-1.87, 8.07, 36.48], [0.16, 16.61, 36.35], [-3.03, 8.08, 34.12], [5.72, 8.07, 34.0], [0.83, 1.24, 33.28], [-3.6, 9.78, 32.14], [-1.39, 14.9, 31.63], [-5.99, 8.23, 31.07], [-3.61, 8.13, 30.03], [-1.58, 9.86, 29.53], [0.39, 1.19, 28.82], [3.6, 4.64, 41.36], [-1.17, 4.65, 40.85], [0.75, 2.94, 40.45], [-3.65, 11.48, 39.32], [-1.46, 2.94, 38.74], [0.71, 4.65, 38.33], [3.01, 4.65, 37.2], [-1.87, 11.48, 36.48], [0.16, 2.94, 36.35], [-3.03, 11.5, 34.12], [-1.0, 2.95, 34.0], [0.83, 4.67, 33.13], [3.19, 4.71, 32.09], [5.25, 9.77, 31.78], [0.71, 2.77, 31.09], [-3.65, 11.45, 30.06], [-1.66, 12.93, 29.51], [0.12, 4.67, 29.28], [3.6, 8.06, 41.36], [-1.17, 8.06, 40.85], [0.75, 6.35, 40.45], [3.07, 6.35, 39.32], [-1.46, 6.36, 38.74], [0.71, 8.06, 38.33], [3.01, 8.07, 37.2], [4.85, 6.36, 36.48], [0.16, 6.36, 36.35], [3.69, 6.37, 34.12], [-1.0, 6.36, 34.0], [0.84, 8.07, 33.25], [3.16, 8.0, 32.12], [-1.38, 4.67, 31.63], [0.77, 6.55, 31.04], [3.18, 6.37, 29.92], [5.04, 8.3, 29.57], [0.29, 8.14, 28.76], [3.6, 11.48, 41.36], [-1.17, 11.48, 40.85], [0.75, 9.77, 40.45], [3.07, 9.77, 39.32], [-1.46, 9.78, 38.74], [0.71, 11.48, 38.33], [3.01, 11.48, 37.2], [4.85, 9.78, 36.48], [0.16, 9.77, 36.35], [3.69, 9.79, 34.12], [-1.0, 9.78, 34.0], [0.84, 11.48, 33.24], [3.16, 11.58, 32.11], [-1.45, 8.09, 31.77], [0.68, 9.75, 31.06], [3.06, 9.8, 30.06], [-1.67, 2.76, 29.49], [0.48, 11.48, 29.01], [-3.11, 6.35, 41.36], [-1.17, 14.9, 40.85], [0.75, 13.19, 40.45], [-3.65, 4.65, 39.32], [-1.46, 13.19, 38.74], [0.71, 14.9, 38.33], [-3.7, 6.36, 37.2], [-1.87, 4.65, 36.48], [0.16, 13.19, 36.35], [-3.03, 4.66, 34.12], [-1.0, 13.2, 34.0], [0.82, 14.91, 33.17], [-3.55, 6.32, 32.11], [-1.44, 11.48, 31.76], [0.81, 13.08, 31.11], [-3.53, 4.68, 29.94], [-1.65, 6.56, 29.58], [0.05, 14.89, 29.26]], "largest_force_eV_per_A": 0.066}, "run_times": ["structure search with the learned potential PET-MAD and D3 (160 atoms): 317 s on 16 vCPUs (AMD EPYC).", "r²SCAN+rVV10 potentials and edges of a bulk crystal in our DFT code (14 atoms): 7 s on 16 vCPUs (AMD EPYC).", "HSE06 band edges of a bulk crystal in our DFT code (14 atoms): 13 s on 16 vCPUs (Intel Xeon).", "r²SCAN+rVV10 relaxation of a slab in our DFT code, 3 runs (70 to 160 atoms): 65 to 377 s each on 16 vCPUs (AMD EPYC).", "r²SCAN+rVV10 single point of a slab in our DFT code (160 atoms): 298 s on 60 vCPUs (AMD EPYC).", "r²SCAN+rVV10 single point of a slab in our DFT code, 2 runs (70 to 90 atoms): 116 to 136 s each on 16 vCPUs (AMD EPYC, Intel Xeon)."]}